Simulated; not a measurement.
{"series": "Zn clusters on TiN(111), with a full layer of F in the places of the next N", "what_changes": "the number of atoms", "about": "These values are gathered from the members' own records, and the series may have further members that aren't given here. A pair of members is compared in the methods that have both. The methods disagree on it if two put it in opposite orders, each by more than any stated margin, and it's otherwise too close to tell if one is within that margin. Signs are counted likewise. A percentage is null where the mean size is within the margin. Agreement between methods doesn't show that they're right.", "quantities": [{"quantity": "binding of the last atom, against a lone adatom, in eV", "methods_and_checks": ["Slab DFT in our DFT code, on the lowest flat and heaped clusters that a search with learned potentials and DFT found. Each semilocal method relaxed those, and any hybrid's or VASP's values are single points. A positive binding is a gain. One that breaks or much stretches a bond of the slab counts as reacted, and is used only where no other was found, or where most clusters react. A cluster is heaped if an atom sits on top of others, or stands over 1.2 Å above one and clearly further from the slab, so an upright one counts. Any other is called flat, and can be tilted, puckered or even three-dimensional. Either may be a saddle. This method missed our own marks against measurements. In r²SCAN+rVV10, dimers' binding on metals had a median error of 47% (0.09 eV; always guessing the measured median gives 34%), too strong in 6 of 14, with the right sign in 10 of 11 changes over 0.1 eV. Lone atoms' binding, nearly all on metals, had a median error of 26% (0.53 eV; always guessing the measured median gives 15%), too strong in 21 of 26, with the right sign in 48 of 62 changes over 0.1 eV. Whether the flat cluster of six is the lower gave the observed wetting in 50 of 59 pairs, and wrongly said 'wets' in 9 and 'does not wet' in 0, while guessing that metals alone are wetted gets 50. No nitride, silica or passivated face was among these. The search can miss a form's lowest cluster, and the slab, its mesh or a sheet's cell can be too small. A search of twice the effort from another seed, on 25 random pairs whose surface mostly stays intact, ended over 0.1 eV lower for 8 of 129 structures and as much higher for 1 (by at most 1.2 eV, or 11% of that one's binding against free atoms). It found 6 forms that the first hadn't, and missed 3. With a denser mesh (and a metal one layer thicker) or a wider sheet, the binding per atom of 12 clusters of four against free atoms moved by at most 0.09 eV (2%). Heaped less flat moved by at most 0.11 eV (10% of its mean size), but for one case whose new search missed the lowest heap, by 2.0 eV."], "members": [{"member": "2 atoms", "r²SCAN+rVV10": 0.1, "RPBE": -0.01, "PBEsol": 0.13}, {"member": "3 atoms", "r²SCAN+rVV10": 0.43, "RPBE": 0.05, "PBEsol": 0.44}, {"member": "4 atoms", "r²SCAN+rVV10": 0.82, "RPBE": 0.34, "PBEsol": 0.96}, {"member": "5 atoms", "note": "Its own record lists doubts.", "r²SCAN+rVV10": 0.34, "RPBE": 0.09, "PBEsol": 0.33}, {"member": "6 atoms", "note": "Its own record lists doubts.", "r²SCAN+rVV10": 0.43, "RPBE": 0.08, "PBEsol": 0.43}], "agreement": {"margin": 0.05, "all methods": {"on_each_member's_sign": {"agree": 3, "disagree": 0, "too_close_to_tell": 2}, "on_each_pair's_order": {"agree": 7, "disagree": 0, "too_close_to_tell": 3}}, "RPBE against r²SCAN+rVV10": {"on_each_member's_sign": {"agree": 3, "disagree": 0, "too_close_to_tell": 2}, "on_each_pair's_order": {"agree": 7, "disagree": 0, "too_close_to_tell": 3}, "mean_difference": -0.314, "mean_absolute_difference_as_percent_of_the_mean_size": 74.1, "mean_absolute_difference_in_changes_between_members_as_percent_of_their_mean_size": 56.9}, "PBEsol against r²SCAN+rVV10": {"on_each_member's_sign": {"agree": 5, "disagree": 0}, "on_each_pair's_order": {"agree": 9, "disagree": 0, "too_close_to_tell": 1}, "mean_difference": 0.034, "mean_absolute_difference_as_percent_of_the_mean_size": 9.0, "mean_absolute_difference_in_changes_between_members_as_percent_of_their_mean_size": 21.6}}}, {"quantity": "energy per atom over the bulk metal, in eV", "methods_and_checks": ["Slab DFT in our DFT code, on the lowest flat and heaped clusters that a search with learned potentials and DFT found. Each semilocal method relaxed those, and any hybrid's or VASP's values are single points. A positive binding is a gain. One that breaks or much stretches a bond of the slab counts as reacted, and is used only where no other was found, or where most clusters react. A cluster is heaped if an atom sits on top of others, or stands over 1.2 Å above one and clearly further from the slab, so an upright one counts. Any other is called flat, and can be tilted, puckered or even three-dimensional. Either may be a saddle. This method missed our own marks against measurements. In r²SCAN+rVV10, dimers' binding on metals had a median error of 47% (0.09 eV; always guessing the measured median gives 34%), too strong in 6 of 14, with the right sign in 10 of 11 changes over 0.1 eV. Lone atoms' binding, nearly all on metals, had a median error of 26% (0.53 eV; always guessing the measured median gives 15%), too strong in 21 of 26, with the right sign in 48 of 62 changes over 0.1 eV. Whether the flat cluster of six is the lower gave the observed wetting in 50 of 59 pairs, and wrongly said 'wets' in 9 and 'does not wet' in 0, while guessing that metals alone are wetted gets 50. No nitride, silica or passivated face was among these. The search can miss a form's lowest cluster, and the slab, its mesh or a sheet's cell can be too small. A search of twice the effort from another seed, on 25 random pairs whose surface mostly stays intact, ended over 0.1 eV lower for 8 of 129 structures and as much higher for 1 (by at most 1.2 eV, or 11% of that one's binding against free atoms). It found 6 forms that the first hadn't, and missed 3. With a denser mesh (and a metal one layer thicker) or a wider sheet, the binding per atom of 12 clusters of four against free atoms moved by at most 0.09 eV (2%). Heaped less flat moved by at most 0.11 eV (10% of its mean size), but for one case whose new search missed the lowest heap, by 2.0 eV."], "members": [{"member": "2 atoms", "r²SCAN+rVV10": 1.52, "RPBE": 0.72, "PBEsol": 1.5}, {"member": "3 atoms", "r²SCAN+rVV10": 1.39, "RPBE": 0.7, "PBEsol": 1.37}, {"member": "4 atoms", "r²SCAN+rVV10": 1.23, "RPBE": 0.62, "PBEsol": 1.18}, {"member": "5 atoms", "note": "Its own record lists doubts.", "r²SCAN+rVV10": 1.23, "RPBE": 0.62, "PBEsol": 1.19}, {"member": "6 atoms", "note": "Its own record lists doubts.", "r²SCAN+rVV10": 1.22, "RPBE": 0.63, "PBEsol": 1.18}], "agreement": {"margin": 0.04, "all methods": {"on_each_member's_sign": {"agree": 5, "disagree": 0}, "on_each_pair's_order": {"agree": 6, "disagree": 0, "too_close_to_tell": 4}}, "RPBE against r²SCAN+rVV10": {"on_each_member's_sign": {"agree": 5, "disagree": 0}, "on_each_pair's_order": {"agree": 6, "disagree": 0, "too_close_to_tell": 4}, "mean_difference": -0.66, "mean_absolute_difference_as_percent_of_the_mean_size": 50.1, "mean_absolute_difference_in_changes_between_members_as_percent_of_their_mean_size": 65.8}, "PBEsol against r²SCAN+rVV10": {"on_each_member's_sign": {"agree": 5, "disagree": 0}, "on_each_pair's_order": {"agree": 7, "disagree": 0, "too_close_to_tell": 3}, "mean_difference": -0.034, "mean_absolute_difference_as_percent_of_the_mean_size": 2.6, "mean_absolute_difference_in_changes_between_members_as_percent_of_their_mean_size": 10.5}}}, {"quantity": "heaped less flat, for the whole cluster (positive if flat is lower), in eV", "methods_and_checks": ["Slab DFT in our DFT code, on the lowest flat and heaped clusters that a search with learned potentials and DFT found. Each semilocal method relaxed those, and any hybrid's or VASP's values are single points. A positive binding is a gain. One that breaks or much stretches a bond of the slab counts as reacted, and is used only where no other was found, or where most clusters react. A cluster is heaped if an atom sits on top of others, or stands over 1.2 Å above one and clearly further from the slab, so an upright one counts. Any other is called flat, and can be tilted, puckered or even three-dimensional. Either may be a saddle. This method missed our own marks against measurements. In r²SCAN+rVV10, dimers' binding on metals had a median error of 47% (0.09 eV; always guessing the measured median gives 34%), too strong in 6 of 14, with the right sign in 10 of 11 changes over 0.1 eV. Lone atoms' binding, nearly all on metals, had a median error of 26% (0.53 eV; always guessing the measured median gives 15%), too strong in 21 of 26, with the right sign in 48 of 62 changes over 0.1 eV. Whether the flat cluster of six is the lower gave the observed wetting in 50 of 59 pairs, and wrongly said 'wets' in 9 and 'does not wet' in 0, while guessing that metals alone are wetted gets 50. No nitride, silica or passivated face was among these. The search can miss a form's lowest cluster, and the slab, its mesh or a sheet's cell can be too small. A search of twice the effort from another seed, on 25 random pairs whose surface mostly stays intact, ended over 0.1 eV lower for 8 of 129 structures and as much higher for 1 (by at most 1.2 eV, or 11% of that one's binding against free atoms). It found 6 forms that the first hadn't, and missed 3. With a denser mesh (and a metal one layer thicker) or a wider sheet, the binding per atom of 12 clusters of four against free atoms moved by at most 0.09 eV (2%). Heaped less flat moved by at most 0.11 eV (10% of its mean size), but for one case whose new search missed the lowest heap, by 2.0 eV."], "members": [{"member": "4 atoms", "r²SCAN+rVV10": -0.6, "RPBE": -0.32, "PBEsol": -0.7}, {"member": "5 atoms", "note": "Its own record lists doubts.", "r²SCAN+rVV10": -0.48, "RPBE": -0.3, "PBEsol": -0.62}, {"member": "6 atoms", "note": "Its own record lists doubts.", "r²SCAN+rVV10": -0.2, "RPBE": -0.3, "PBEsol": -0.36}], "agreement": {"margin": 0.05, "all methods": {"on_each_member's_sign": {"agree": 3, "disagree": 0}, "on_each_pair's_order": {"agree": 0, "disagree": 0, "too_close_to_tell": 3}}, "RPBE against r²SCAN+rVV10": {"on_each_member's_sign": {"agree": 3, "disagree": 0}, "on_each_pair's_order": {"agree": 0, "disagree": 0, "too_close_to_tell": 3}, "mean_difference": 0.12, "mean_absolute_difference_as_percent_of_the_mean_size": 43.7, "mean_absolute_difference_in_changes_between_members_as_percent_of_their_mean_size": 95.0}, "PBEsol against r²SCAN+rVV10": {"on_each_member's_sign": {"agree": 3, "disagree": 0}, "on_each_pair's_order": {"agree": 3, "disagree": 0}, "mean_difference": -0.133, "mean_absolute_difference_as_percent_of_the_mean_size": 31.2, "mean_absolute_difference_in_changes_between_members_as_percent_of_their_mean_size": 15.0}}}]}